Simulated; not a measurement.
{"material": "F-43m InSb(110) on Pm-3m TlBr(110)", "family": "junctions of semiconductors and insulators", "design": {"substrate": "TlBr", "film": "InSb", "fit": 1}, "method": "One abrupt interface between two stoichiometric slabs in vacuum, at 0 K, with the film strained to the substrate. Indices are on the axes of each space group's standard setting. Each crystal was relaxed beforehand in r²SCAN+rVV10 in VASP. The learned potential PET-MAD ranked its faces and endings, and with D3 chose the arrangement, and but for magnetic metals and some other magnets set the film's thinning and inner displacements and each slab's far face, which DFT holds as they are. r²SCAN+rVV10 in our DFT code (PAW, 480 eV, dipole correction) relaxed up to 6 Å on each side of the interface, and the same atoms of each slab alone, for up to three pairs of endings. The values are those of the pair with the highest work of separation less the cost of its two cuts, which is the potential's less what the bare slabs gain in DFT. Band edges are those of the unstrained bulk crystals in HSE06, plus any spin–orbit shift, lined up by the atoms' potentials in each slab's middle, and followed to the interface along any field there. The spin–orbit shifts of TlBr and InSb are HSE06's own, on that build. They're how far the whole zone's edges move, against the mean potential, when the coupling is turned on.", "check_against_measurements": {"summary": "The valence offsets were compared with published measurements on 103 pairs, whatever face was measured, and the conduction offsets on 40, many of them derived from measured gaps. They were 0.91 and 0.93 eV off (root mean square). Half of the valence offsets were within 0.38 eV, but 19 missed by over 1 eV, and the worst by 3.9 eV. Sorted afterwards, those with a face that is said to be made neutral by a partly filled plane, or with a warning of a field, did no better than predicting no change, and those with a gap of over 6 eV were about 1.2 eV off. The work and the dipole are unchecked. About a fifth of the library was added after this comparison: most of its magnets, ordered alloys and semimetals, every crystal of over 24 atoms, and those with Pr, Nd or a noble gas.", "properties": {"valence offset": {"bar": "missed, with a mean error in a change of 0.92 eV, against a bar of 0.35 and 1.76 for predicting no change", "least_change_taken_as_resolved": "0.95 eV"}, "conduction offset": {"bar": "missed, with a mean error in a change of 0.70 eV, against a bar of 0.35 and 1.42 for predicting no change", "least_change_taken_as_resolved": "0.95 eV"}}}, "known_limit": "Our DFT code often warns that a k-mesh, which is shifted off Γ, lacks the crystal's symmetry. For 107 bulk crystals with that warning, the HSE06 gaps were within 0.1 eV of VASP's. Its effect on the slabs is untested.", "warnings": ["Nothing tests how far the two crystals would react in time, or whether this interface could be grown. Other faces, endings or oxygen contents can give very different values."], "caution": "Some of these results are doubtful; see the notes after them.", "substrate": {"formula": "TlBr", "space_group": "Pm-3m", "lattice_lengths_A": [3.952, 3.952, 3.952], "face": "(110)", "cells_in_the_ending": 1, "outer_planes_before_relaxing": "TlBr, TlBr at 2.8 Å", "on_the_relaxed_bare_face": "each element's outermost atom lies at a depth of 0.0 Å for Br and 0.1 Å for Tl", "hse06_gap_eV": 1.81, "r2scan_rvv10_gap_without_spin_orbit_coupling_eV": 2.19, "spin_orbit_coupling_included": true, "bare_ionisation_energy_eV": 5.89, "bare_electron_affinity_eV": 4.09}, "film": {"formula": "InSb", "space_group": "F-43m", "lattice_lengths_A": [6.528, 6.528, 6.528], "face": "(110)", "cells_in_the_ending": 1, "outer_planes_before_relaxing": "InSb, InSb at 2.3 Å", "on_the_relaxed_bare_face": "each element's outermost atom lies at a depth of 0.0 Å for Sb and 0.8 Å for In", "note": "The lattice lengths are the unstrained crystal's, and the bare levels the strained film's.", "hse06_gap_eV": 0.06, "r2scan_rvv10_gap_without_spin_orbit_coupling_eV": 0.09, "spin_orbit_coupling_included": true, "bare_ionisation_energy_eV": 4.53, "bare_electron_affinity_eV": 4.46}, "fit": "3 cells of InSb(110) on 4 of TlBr(110), with [1-1-2] along [001], in 88.4 Å² and 116 atoms; the film is strained by −1.1% and −1.1% in the plane and +0.9% along its normal", "values": {"valence_offset_eV": 1.73, "conduction_offset_eV": -0.01, "work_of_separation_J_per_m2": 0.32, "shortest_distance_across_A": 2.77, "interface_dipole_eV": 0.37, "alignment": "between types I and II, as the two conduction edges are nearly level"}, "standard_errors": {}, "definitions": {"valence_offset_eV": "The film's valence edge less the substrate's.", "conduction_offset_eV": "The film's conduction edge less the substrate's.", "work_of_separation_J_per_m2": "The energy to part the interface into two relaxed slabs, with the film still strained.", "shortest_distance_across_A": "The shortest distance between an atom of the substrate and one of the film.", "interface_dipole_eV": "How far joining raises the film's levels against the substrate's, from where a common vacuum level puts them."}, "search": ["the learned potential PET-MAD, with D3's dispersion, relaxed 32 placings, and has a work of separation of 0.31 J/m² for this one", "TlBr ends, before relaxing and in one cell of its face, in TlBr, TlBr at 2.8 Å", "InSb ends, before relaxing and in one cell of its face, in InSb, InSb at 2.3 Å"], "other_endings": [], "bonding": "shortest distance across 2.77 Å (In–Br, the film's atom first); contacts within 1.17 times their covalent radii and 0.7 Å of both atoms' shortest: In–Br 2.3 per nm² at 2.77–2.83 Å, Sb–Tl 1.1 per nm² at 3.14 Å", "structure": {"cell_A": [[7.905, 0.0, 0.0], [0.0, 11.179, 0.0], [0.0, 0.0, 56.0]], "symbols": "Tl Br Tl Br Tl Br Tl Br Tl Br Tl Br Tl Br Tl Br Tl Br Tl Br Tl Br Tl Br Tl Br Tl Br Tl Br Tl Br Tl Br Tl Br Tl Br Tl Br Tl Br Tl Br Tl Br Tl Br Tl Br Tl Br Tl Br Tl Br In Sb In Sb In Sb In Sb In Sb In Sb In Sb In Sb In Sb In Sb In Sb In Sb In Sb In Sb In Sb In Sb In Sb In Sb In Sb In Sb In Sb In Sb In Sb In Sb In Sb In Sb In Sb In Sb In Sb In Sb", "substrate_atoms": 56, "positions_from_the_learned_potential_A": [[7.89, 5.58, 7.26], [1.96, 2.8, 7.27], [7.9, 2.8, 10.01], [1.97, 5.59, 10.0], [0.0, 0.0, 12.88], [1.98, 2.79, 12.88], [0.0, 2.79, 15.68], [1.98, 0.0, 15.68], [0.0, 0.0, 18.47], [1.98, 2.79, 18.47], [7.86, 2.66, 21.18], [1.98, 0.12, 21.3], [7.72, 0.73, 25.6], [2.52, 2.56, 25.56], [7.89, 11.17, 7.26], [1.96, 8.39, 7.27], [7.9, 8.39, 10.01], [1.97, 0.0, 10.0], [0.0, 5.59, 12.88], [1.98, 8.38, 12.88], [0.0, 8.38, 15.68], [1.98, 5.59, 15.68], [0.0, 5.59, 18.47], [1.98, 8.38, 18.47], [0.08, 8.52, 21.4], [1.98, 5.52, 21.29], [7.89, 5.29, 24.11], [2.03, 8.46, 24.0], [3.94, 5.58, 7.26], [5.91, 2.8, 7.27], [3.95, 2.8, 10.01], [5.92, 5.59, 10.0], [3.95, 0.0, 12.88], [5.93, 2.79, 12.88], [3.95, 2.79, 15.68], [5.93, 0.0, 15.68], [3.95, 0.0, 18.47], [5.93, 2.79, 18.47], [4.02, 2.86, 21.23], [5.91, 11.1, 21.25], [3.9, 11.1, 23.97], [6.02, 2.68, 23.85], [3.94, 11.17, 7.26], [5.91, 8.39, 7.27], [3.95, 8.39, 10.01], [5.92, 0.0, 10.0], [3.95, 5.59, 12.88], [5.93, 8.38, 12.88], [3.95, 8.38, 15.68], [5.93, 5.59, 15.68], [3.95, 5.59, 18.47], [5.93, 8.38, 18.47], [3.91, 8.3, 21.21], [5.95, 5.71, 21.5], [3.54, 5.6, 24.43], [5.92, 7.2, 25.62], [3.19, 5.64, 47.92], [3.0, 2.99, 48.74], [6.71, 5.96, 46.21], [1.46, 6.87, 46.11], [2.8, 5.94, 43.82], [2.82, 3.13, 43.82], [6.76, 5.94, 41.49], [1.5, 6.85, 41.49], [2.8, 5.94, 39.16], [2.82, 3.13, 39.16], [6.76, 5.94, 36.83], [1.5, 6.85, 36.83], [2.8, 5.94, 34.5], [2.82, 3.13, 34.5], [6.76, 5.94, 32.17], [1.5, 6.85, 32.17], [2.76, 5.93, 29.81], [2.71, 3.13, 29.93], [6.99, 5.93, 27.82], [1.75, 6.63, 27.3], [5.83, 9.37, 47.92], [5.63, 6.71, 48.74], [1.44, 9.69, 46.21], [4.1, 10.6, 46.11], [5.44, 9.66, 43.82], [5.46, 6.85, 43.82], [1.49, 9.66, 41.49], [4.14, 10.58, 41.49], [5.44, 9.66, 39.16], [5.46, 6.85, 39.16], [1.49, 9.66, 36.83], [4.14, 10.58, 36.83], [5.44, 9.66, 34.5], [5.46, 6.85, 34.5], [1.49, 9.66, 32.17], [4.14, 10.58, 32.17], [5.44, 9.7, 29.8], [5.42, 6.88, 29.91], [1.92, 9.34, 27.92], [4.39, 10.5, 27.31], [0.56, 1.92, 47.92], [0.37, 10.44, 48.74], [4.07, 2.24, 46.21], [6.73, 3.15, 46.11], [0.17, 2.21, 43.82], [0.19, 10.58, 43.82], [4.12, 2.21, 41.49], [6.77, 3.13, 41.49], [0.17, 2.21, 39.16], [0.19, 10.58, 39.16], [4.12, 2.21, 36.83], [6.77, 3.13, 36.83], [0.17, 2.21, 34.5], [0.19, 10.58, 34.5], [4.12, 2.21, 32.17], [6.77, 3.13, 32.17], [0.04, 2.26, 29.76], [0.22, 10.59, 29.8], [4.14, 2.07, 27.79], [6.72, 3.14, 27.4]], "relaxed_positions_A": [[7.89, 5.58, 7.26], [1.96, 2.8, 7.27], [7.9, 2.8, 10.01], [1.97, 5.59, 10.0], [0.0, 0.0, 12.88], [1.98, 2.79, 12.88], [0.0, 2.79, 15.68], [1.98, 0.0, 15.68], [0.0, 0.0, 18.47], [1.98, 2.79, 18.47], [7.86, 2.67, 21.18], [1.97, 0.12, 21.27], [7.74, 0.73, 25.61], [2.49, 2.56, 25.52], [7.89, 11.17, 7.26], [1.96, 8.39, 7.27], [7.9, 8.39, 10.01], [1.97, 0.0, 10.0], [0.0, 5.59, 12.88], [1.98, 8.38, 12.88], [0.0, 8.38, 15.68], [1.98, 5.59, 15.68], [0.0, 5.59, 18.47], [1.98, 8.38, 18.47], [0.1, 8.5, 21.38], [1.97, 5.52, 21.25], [7.89, 5.25, 24.11], [2.04, 8.45, 23.94], [3.94, 5.58, 7.26], [5.91, 2.8, 7.27], [3.95, 2.8, 10.01], [5.92, 5.59, 10.0], [3.95, 0.0, 12.88], [5.93, 2.79, 12.88], [3.95, 2.79, 15.68], [5.93, 0.0, 15.68], [3.95, 0.0, 18.47], [5.93, 2.79, 18.47], [4.02, 2.86, 21.23], [5.92, 11.08, 21.22], [3.9, 11.13, 23.96], [6.0, 2.65, 23.81], [3.94, 11.17, 7.26], [5.91, 8.39, 7.27], [3.95, 8.39, 10.01], [5.92, 0.0, 10.0], [3.95, 5.59, 12.88], [5.93, 8.38, 12.88], [3.95, 8.38, 15.68], [5.93, 5.59, 15.68], [3.95, 5.59, 18.47], [5.93, 8.38, 18.47], [3.91, 8.31, 21.22], [5.95, 5.72, 21.48], [3.55, 5.6, 24.41], [5.93, 7.21, 25.58], [3.19, 5.65, 47.89], [3.0, 2.99, 48.72], [6.7, 5.97, 46.18], [1.46, 6.88, 46.08], [2.8, 5.94, 43.79], [2.82, 3.13, 43.79], [6.75, 5.94, 41.46], [1.5, 6.86, 41.46], [2.8, 5.94, 39.13], [2.82, 3.13, 39.13], [6.75, 5.94, 36.8], [1.5, 6.86, 36.8], [2.8, 5.94, 34.48], [2.82, 3.13, 34.47], [6.75, 5.94, 32.15], [1.5, 6.86, 32.15], [2.76, 5.93, 29.79], [2.71, 3.13, 29.89], [7.0, 5.93, 27.79], [1.76, 6.64, 27.25], [5.82, 9.38, 47.89], [5.63, 6.72, 48.72], [1.43, 9.7, 46.18], [4.09, 10.61, 46.08], [5.43, 9.67, 43.79], [5.45, 6.86, 43.79], [1.48, 9.67, 41.46], [4.13, 10.59, 41.46], [5.43, 9.67, 39.13], [5.45, 6.86, 39.13], [1.48, 9.67, 36.8], [4.13, 10.59, 36.8], [5.43, 9.67, 34.48], [5.45, 6.86, 34.47], [1.48, 9.67, 32.15], [4.13, 10.59, 32.15], [5.43, 9.7, 29.78], [5.41, 6.89, 29.88], [1.91, 9.35, 27.88], [4.39, 10.5, 27.26], [0.55, 1.92, 47.89], [0.36, 10.44, 48.72], [4.07, 2.24, 46.18], [6.73, 3.15, 46.08], [0.16, 2.22, 43.79], [0.18, 10.59, 43.79], [4.12, 2.22, 41.46], [6.77, 3.13, 41.46], [0.16, 2.22, 39.13], [0.18, 10.59, 39.13], [4.12, 2.22, 36.8], [6.77, 3.13, 36.8], [0.16, 2.22, 34.48], [0.18, 10.59, 34.47], [4.12, 2.22, 32.15], [6.77, 3.13, 32.15], [0.03, 2.27, 29.73], [0.2, 10.6, 29.77], [4.15, 2.07, 27.76], [6.74, 3.14, 27.34]], "largest_force_eV_per_A": 0.034}, "notes_on_the_results": {"warnings": ["Spin–orbit coupling may close or invert InSb's gap, so its edges may be out by a few tenths of an eV.", "The joined cell has rearranged, moving an atom of Br in TlBr by 1.9 Å, and another search could end elsewhere.", "The crystals have begun to react or mix, and the values include that. These atoms have lost at least half of their shortest bonds to their own crystal, and are bonded to the other: 1 Tl of TlBr (from Br to Sb) and 1 Br of TlBr (from Tl to In).", "The comparison with measurements had no search of the whole zone, and took every spin–orbit shift from r²SCAN, so it doesn't test how the edges of TlBr and InSb are found here."]}, "run_times": ["structure search with the learned potential PET-MAD and D3 (116 atoms): 192 s on 16 vCPUs (AMD EPYC).", "r²SCAN+rVV10 potentials and edges of a bulk crystal in our DFT code, 2 runs (2 atoms): 5 s each on 16 vCPUs (AMD EPYC, Intel Xeon).", "HSE06 band edges of a bulk crystal in our DFT code, 2 runs (2 atoms): 5 to 6 s each on 16 vCPUs (AMD EPYC).", "r²SCAN+rVV10 relaxation of a slab in our DFT code, 3 runs (56 to 116 atoms): 28 to 212 s each on 16 vCPUs (AMD EPYC, Intel Xeon).", "r²SCAN+rVV10 single point of a slab in our DFT code, 3 runs (56 to 116 atoms): 19 to 204 s each on 16 vCPUs (AMD EPYC, Intel Xeon).", "HSE06 band edges of TlBr, at listed points and over the zone, in our DFT code (2 atoms): 7 s on 16 vCPUs (AMD EPYC).", "HSE06 band edges of TlBr over the zone, without and with spin–orbit coupling, each started from r²SCAN, in our DFT code (2 atoms): 58 s on 16 vCPUs (Intel Xeon).", "HSE06 band edges of InSb, at listed points and over the zone, in our DFT code (2 atoms): 8 s on 16 vCPUs (AMD EPYC).", "HSE06 band edges of InSb over the zone, without and with spin–orbit coupling, each started from r²SCAN, in our DFT code (2 atoms): 74 s on 16 vCPUs (Intel Xeon)."]}